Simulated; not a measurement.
{"formula": "NbVSe5", "space_group": "P2_1/m", "property": "plasma frequency and Fermi velocity", "method": {"name": "r²SCAN+rVV10", "program": "The DFT code and BoltzTraP2 26.3.1", "known_error": "In our tests on 28 metals, its plasma frequencies missed the measured ones by 13% in the median and were mostly too high, most of all in the magnets Fe and FeSn, at 1.7 and 2.6 times the measured."}, "notes": ["BoltzTraP2 interpolated the bands from 1420 irreducible k-points. The sums over the Fermi surface are at 300 K, without spin–orbit coupling. The plasma frequency is Drude's, unscreened. All electrons are taken to have one mean free path λ, which isn't calculated. Correlations that make electrons heavier are left out.", "These are the figures of the magnetic order that is given, and can change much with that order.", "The remaining notes are on the crystal's structure and ground state.", "Without a U, r²SCAN+rVV10 can turn an insulating sulfide or selenide with moments into a metal, as r²SCAN did GaV₄S₈ in our tests, though most such metals had no gap in HSE06 either.", "r²SCAN+rVV10 can give a metal moments that are too large, or that the real one lacks, and can choose the wrong order."], "caution": "Some of these results are doubtful; see the notes after them.", "values": {"plasma_frequency_eV": 1.69, "rms_fermi_velocity_1e5_m_per_s": 2.75, "resistivity_times_mean_free_path_1e-16_ohm_m2": 53.6, "lowest_plasma_frequency_eV": 0.3, "highest_plasma_frequency_eV": 2.8, "resistivity_times_mean_free_path_along_best_axis_1e-16_ohm_m2": 19.5, "resistivity_times_mean_free_path_along_worst_axis_1e-16_ohm_m2": null, "spin_polarisation_of_current_percent": 11}, "structure": {"cell": {"a": 9.221, "b": 3.509, "c": 10.412, "beta": 115.47}, "sites": [["Nb", "2e", 0.228, 0.25, 0.137], ["V", "2e", 0.9356, 0.25, 0.5945], ["Se", "2e", 0.2662, 0.25, 0.4119], ["Se", "2e", 0.5345, 0.25, 0.7423], ["Se", "2e", 0.6629, 0.25, -0.0076], ["Se", "2e", 0.8466, 0.25, 0.3388], ["Se", "2e", 0.9857, 0.25, 0.8637]], "relaxed_in": "r²SCAN+rVV10", "starting_structure": "a guess, made by putting other elements into another crystal's structure, and relaxing or resizing it with learned potentials"}, "ground_state": {"method": "r²SCAN+rVV10", "program": "dft", "energy_above_hull_meV_per_atom": 0, "magnetic_order": "ferromagnetic", "kind_of_order_is_decided_in_this_method": false}, "notes_on_the_results": {"notes": ["The plasma frequency is 2.80 eV along b, 0.78 at 2° from a and 0.30 at 2° from the normal to the ab plane, with a root mean square of 1.69.", "The resistivity times λ is 19.5 × 10⁻¹⁶ Ω m² along b, 248 at 3° from a and 1300 at 3° from the normal to the ab plane, with a harmonic mean of 53.6. A product of over 999 isn't given as a value, since it is only rough, and the k-mesh's noise can make it far too low.", "The mean plasma frequency is 1.26 eV for the majority spin and 1.12 eV for the minority spin, which add in squares. In these sums the two spins have 0.25 and 0.06 states per eV and atom, with root-mean-square velocities of 2.29 and 4.15 × 10⁵ m/s. With one relaxation time, the current's spin polarisation is 11%, in favour of the majority spin.", "Its free electrons move almost only along one direction. Such a metal often opens a gap by a Peierls distortion, which needs a larger cell or less symmetry than the relaxation allows.", "The remaining notes are on the crystal's structure and ground state.", "The magnetic order is undecided, since the lowest states are too close to rank with confidence."]}, "run_times": {"this_property": ["r²SCAN+rVV10 single point with band energies, 9 runs (14 atoms, 336 k-points, spin-polarised): from 52 s (bands at 196 k-points) to 99 s (bands at 320 k-points) on 16 vCPUs (AMD EPYC), summing to 12 min.", "BoltzTraP2, band interpolation and Boltzmann transport, 4 runs (14 atoms): from 2 s (9 bands, 78 irreducible k-points) to 10 s (10 bands, 1,420 irreducible k-points) on 4 vCPUs (AMD EPYC), summing to 18 s.", "Together these used 3.2 vCPU-hours."]}}